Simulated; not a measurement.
{"material": "Fm-3m MgO(100) on Fm-3m SrO(100)", "family": "junctions of semiconductors and insulators", "design": {"substrate": "SrO", "film": "MgO", "fit": 1}, "method": "One abrupt interface between two stoichiometric slabs in vacuum, at 0 K, with the film strained to the substrate. Indices are on the axes of each space group's standard setting. Each crystal was relaxed beforehand in r²SCAN+rVV10 in VASP. The learned potential PET-MAD ranked its faces and endings, and with D3 chose the arrangement, and but for magnetic metals and some other magnets set the film's thinning and inner displacements and each slab's far face, which DFT holds as they are. r²SCAN+rVV10 in our DFT code (PAW, 480 eV, dipole correction) relaxed up to 6 Å on each side of the interface, and the same atoms of each slab alone, for up to three pairs of endings. The values are those of the pair with the highest work of separation less the cost of its two cuts, which is the potential's less what the bare slabs gain in DFT. Band edges are those of the unstrained bulk crystals in HSE06, plus any spin–orbit shift from r²SCAN in VASP, lined up by the atoms' potentials in each slab's middle, and followed to the interface along any field there.", "check_against_measurements": {"summary": "The valence offsets were compared with published measurements on 103 pairs, whatever face was measured, and the conduction offsets on 40, many of them derived from measured gaps. They were 0.91 and 0.93 eV off (root mean square). Half of the valence offsets were within 0.38 eV, but 19 missed by over 1 eV, and the worst by 3.9 eV. Sorted afterwards, those with a face that is said to be made neutral by a partly filled plane, or with a warning of a field, did no better than predicting no change, and those with a gap of over 6 eV were about 1.2 eV off. The work and the dipole are unchecked. About a fifth of the library was added after this comparison: most of its magnets, ordered alloys and semimetals, every crystal of over 24 atoms, and those with Pr, Nd or a noble gas.", "properties": {"valence offset": {"bar": "missed, with a mean error in a change of 0.92 eV, against a bar of 0.35 and 1.76 for predicting no change", "least_change_taken_as_resolved": "0.95 eV"}, "conduction offset": {"bar": "missed, with a mean error in a change of 0.70 eV, against a bar of 0.35 and 1.42 for predicting no change", "least_change_taken_as_resolved": "0.95 eV"}}}, "known_limit": "Our DFT code often warns that a k-mesh, which is shifted off Γ, lacks the crystal's symmetry. For 107 bulk crystals with that warning, the HSE06 gaps were within 0.1 eV of VASP's. Its effect on the slabs is untested.", "warnings": ["Nothing tests how far the two crystals would react in time, or whether this interface could be grown. Other faces, endings or oxygen contents can give very different values."], "substrate": {"formula": "SrO", "space_group": "Fm-3m", "lattice_lengths_A": [5.149, 5.149, 5.149], "face": "(100)", "cells_in_the_ending": 1, "outer_planes_before_relaxing": "SrO, SrO at 2.6 Å", "on_the_relaxed_bare_face": "each element's outermost atom lies at a depth of 0.0 Å for Sr and 0.1 Å for O", "hse06_gap_eV": 4.77, "r2scan_rvv10_gap_without_spin_orbit_coupling_eV": 3.75, "spin_orbit_coupling_included": true, "bare_ionisation_energy_eV": 4.81, "bare_electron_affinity_eV": 0.04}, "film": {"formula": "MgO", "space_group": "Fm-3m", "lattice_lengths_A": [4.185, 4.185, 4.185], "face": "(100)", "cells_in_the_ending": 1, "outer_planes_before_relaxing": "MgO, MgO at 2.1 Å", "on_the_relaxed_bare_face": "each element's outermost atom lies at a depth of 0.0 Å for O and 0.0 Å for Mg", "note": "The lattice lengths are the unstrained crystal's, and the bare levels the strained film's.", "hse06_gap_eV": 6.69, "r2scan_rvv10_gap_without_spin_orbit_coupling_eV": 5.78, "spin_orbit_coupling_included": false, "bare_ionisation_energy_eV": 6.18, "bare_electron_affinity_eV": -0.51}, "fit": "8 cells of MgO(100) on 5 of SrO(100), with [010] along [01-3], in 66.3 Å² and 214 atoms; the film is strained by −2.7% and −2.7% in the plane and +1.8% along its normal", "values": {"valence_offset_eV": -0.55, "conduction_offset_eV": 1.37, "work_of_separation_J_per_m2": 0.51, "shortest_distance_across_A": 2.2, "interface_dipole_eV": 0.82, "alignment": "straddling (type I), with the lower conduction edge in SrO and the higher valence edge in SrO"}, "standard_errors": {}, "definitions": {"valence_offset_eV": "The film's valence edge less the substrate's.", "conduction_offset_eV": "The film's conduction edge less the substrate's.", "work_of_separation_J_per_m2": "The energy to part the interface into two relaxed slabs, with the film still strained.", "shortest_distance_across_A": "The shortest distance between an atom of the substrate and one of the film.", "interface_dipole_eV": "How far joining raises the film's levels against the substrate's, from where a common vacuum level puts them."}, "search": ["the learned potential PET-MAD, with D3's dispersion, relaxed 32 placings, and has a work of separation of 0.62 J/m² for this one", "SrO ends, before relaxing and in one cell of its face, in SrO, SrO at 2.6 Å", "MgO ends, before relaxing and in one cell of its face, in MgO, MgO at 2.1 Å"], "other_endings": [], "bonding": "shortest distance across 2.20 Å (Mg–O, the film's atom first); contacts within 1.17 times their covalent radii and 0.7 Å of both atoms' shortest: Mg–O 3.0 per nm² at 2.20 Å, O–Sr 3.0 per nm² at 2.72 Å, Mg–Sr 12.1 per nm² at 3.15–3.70 Å", "structure": {"cell_A": [[3.641, 7.282, 0.0], [-7.282, 3.641, 0.0], [0.0, 0.0, 50.4]], "symbols": "Sr O Sr O Sr O Sr O Sr O Sr O Sr O Sr O Sr O Sr O Sr O Sr O Sr O Sr O Sr O Sr O Sr O Sr O Sr O Sr O Sr O Sr O Sr O Sr O Sr O Sr O Sr O Sr O Sr O Sr O Sr O Sr O Sr O Sr O Sr O Mg O Mg O Mg O Mg O Mg O Mg O Mg O Mg O Mg O Mg O Mg O Mg O Mg O Mg O Mg O Mg O Mg O Mg O Mg O Mg O Mg O Mg O Mg O Mg O Mg O Mg O Mg O Mg O Mg O Mg O Mg O Mg O Mg O Mg O Mg O Mg O Mg O Mg O Mg O Mg O Mg O Mg O Mg O Mg O Mg O Mg O Mg O Mg O Mg O Mg O Mg O Mg O Mg O Mg O Mg O Mg O Mg O Mg O Mg O Mg O Mg O Mg O Mg O Mg O Mg O Mg O Mg O Mg O Mg O Mg O Mg O Mg O", "substrate_atoms": 70, "positions_from_the_learned_potential_A": [[-3.64, 3.64, 7.53], [-1.82, 5.46, 7.6], [-1.82, 5.46, 10.08], [-3.64, 3.64, 10.08], [-3.64, 3.64, 12.66], [-1.82, 5.46, 12.66], [-1.82, 5.46, 15.24], [-3.64, 3.64, 15.24], [-3.64, 3.64, 17.81], [-1.82, 5.46, 17.81], [-1.82, 5.45, 20.4], [-3.62, 3.65, 20.41], [-3.63, 3.58, 22.91], [-1.74, 5.35, 23.16], [-3.64, 7.28, 7.53], [-1.82, 9.1, 7.6], [-1.82, 9.1, 10.08], [-3.64, 7.28, 10.08], [-3.64, 7.28, 12.66], [-1.82, 9.1, 12.66], [-1.82, 9.1, 15.24], [-3.64, 7.28, 15.24], [-3.64, 7.28, 17.81], [-1.82, 9.1, 17.81], [-1.84, 9.1, 20.37], [-3.64, 7.28, 20.45], [-3.64, 7.29, 22.98], [-1.88, 9.06, 22.82], [3.64, 7.28, 7.53], [-5.46, 5.46, 7.6], [-5.46, 5.46, 10.08], [-0.0, 0.0, 10.08], [0.0, 0.0, 12.66], [-5.46, 5.46, 12.66], [-5.46, 5.46, 15.24], [0.0, 0.0, 15.24], [0.0, 0.0, 17.81], [-5.46, 5.46, 17.81], [-5.44, 5.46, 20.37], [3.62, 7.28, 20.41], [-0.0, 0.06, 22.91], [-5.39, 5.5, 22.82], [-0.0, 3.64, 7.53], [1.82, 5.46, 7.6], [1.82, 5.46, 10.08], [-0.0, 3.64, 10.08], [-0.0, 3.64, 12.66], [1.82, 5.46, 12.66], [1.82, 5.46, 15.24], [-0.0, 3.64, 15.24], [-0.0, 3.64, 17.81], [1.82, 5.46, 17.81], [1.82, 5.48, 20.39], [0.02, 3.68, 20.4], [0.07, 3.6, 22.9], [1.76, 5.57, 23.15], [-0.0, 7.28, 7.53], [-1.82, 1.82, 7.6], [-1.82, 1.82, 10.08], [-0.0, 7.28, 10.08], [-0.0, 7.28, 12.66], [-1.82, 1.82, 12.66], [-1.82, 1.82, 15.24], [-0.0, 7.28, 15.24], [-0.0, 7.28, 17.81], [-1.82, 1.82, 17.81], [-1.82, 1.82, 20.36], [-0.01, 7.24, 20.4], [-0.06, 7.33, 22.9], [-1.82, 1.82, 22.81], [-4.09, 4.1, 42.86], [-2.27, 3.19, 42.87], [-2.27, 3.19, 40.74], [-4.09, 4.1, 40.72], [-0.44, 2.28, 38.61], [-2.26, 3.19, 38.59], [-2.26, 3.19, 36.48], [-1.35, 5.01, 36.48], [-4.08, 4.1, 34.35], [-2.26, 3.19, 34.35], [-2.26, 3.19, 32.22], [0.47, 8.65, 32.22], [-4.08, 4.11, 30.1], [-2.27, 3.19, 30.1], [-2.25, 3.23, 27.95], [-4.08, 4.12, 28.02], [-4.11, 4.13, 25.99], [-2.31, 3.23, 25.76], [-2.27, 7.74, 42.86], [-0.45, 6.83, 42.87], [-0.44, 6.83, 40.74], [-2.27, 7.74, 40.72], [1.38, 5.92, 38.61], [-0.44, 6.83, 38.59], [-0.44, 6.83, 36.48], [0.47, 8.65, 36.48], [-2.26, 7.74, 34.35], [-0.44, 6.83, 34.35], [-0.44, 6.83, 32.22], [-1.35, 5.01, 32.22], [-2.26, 7.73, 30.09], [-0.44, 6.84, 30.11], [-0.42, 6.79, 27.89], [-2.25, 7.74, 27.96], [-2.23, 7.78, 25.87], [-0.42, 6.88, 25.59], [0.46, 8.65, 42.86], [2.29, 7.74, 42.87], [2.29, 7.74, 40.74], [0.47, 8.65, 40.72], [-3.17, 10.47, 38.61], [2.29, 7.74, 38.59], [2.29, 7.74, 36.48], [-0.44, 2.28, 36.48], [0.47, 8.65, 34.35], [2.29, 7.74, 34.35], [2.29, 7.74, 32.22], [1.38, 5.92, 32.22], [0.47, 8.64, 30.09], [2.29, 7.75, 30.1], [2.27, 7.7, 27.95], [0.48, 8.64, 27.95], [0.5, 8.67, 25.86], [2.33, 7.7, 25.76], [-0.45, 2.28, 42.86], [-5.91, 5.01, 42.87], [-5.91, 5.01, 40.74], [-0.44, 2.28, 40.72], [-4.08, 4.1, 38.61], [-5.9, 5.01, 38.59], [-5.9, 5.01, 36.48], [-4.99, 6.83, 36.48], [-0.44, 2.28, 34.35], [-5.9, 5.01, 34.35], [-5.9, 5.01, 32.22], [-3.17, 10.47, 32.22], [-0.45, 2.29, 30.09], [-5.91, 5.01, 30.1], [-5.93, 5.02, 28.01], [-0.46, 2.29, 27.95], [-0.48, 2.26, 25.86], [-5.93, 4.98, 25.92], [-1.36, 5.01, 42.86], [0.47, 4.1, 42.87], [0.47, 4.1, 40.74], [-1.36, 5.01, 40.72], [-4.99, 6.83, 38.61], [0.47, 4.1, 38.59], [0.47, 4.1, 36.48], [1.38, 5.92, 36.48], [-1.35, 5.01, 34.35], [0.47, 4.1, 34.35], [0.47, 4.1, 32.22], [-0.44, 2.28, 32.22], [-1.35, 5.02, 30.08], [0.47, 4.1, 30.11], [0.44, 4.15, 27.89], [-1.35, 5.02, 28.01], [-1.45, 5.09, 25.26], [0.43, 4.05, 25.59], [1.38, 5.92, 42.86], [-4.09, 8.65, 42.87], [-4.09, 8.65, 40.74], [1.38, 5.92, 40.72], [-2.26, 7.74, 38.61], [-4.08, 8.65, 38.59], [-4.08, 8.65, 36.48], [-3.17, 10.47, 36.48], [1.38, 5.92, 34.35], [-4.08, 8.65, 34.35], [-4.08, 8.65, 32.22], [-4.99, 6.83, 32.22], [1.37, 5.92, 30.08], [-4.08, 8.65, 30.1], [-4.12, 8.65, 27.95], [1.37, 5.91, 28.01], [1.47, 5.84, 25.26], [-4.04, 8.62, 25.79], [-3.18, 10.47, 42.86], [-1.36, 9.56, 42.87], [-1.36, 9.56, 40.74], [-3.18, 10.47, 40.72], [0.47, 8.65, 38.61], [-1.35, 9.56, 38.59], [-1.35, 9.56, 36.48], [-4.08, 4.1, 36.48], [-3.17, 10.47, 34.35], [-1.35, 9.56, 34.35], [-1.35, 9.56, 32.22], [-2.26, 7.74, 32.22], [-3.18, 10.47, 30.1], [-1.35, 9.56, 30.1], [-1.34, 9.55, 28.01], [-3.18, 10.46, 28.02], [-3.15, 10.44, 25.99], [-1.33, 9.59, 25.92], [-5.0, 6.83, 42.86], [-3.18, 5.92, 42.87], [-3.18, 5.92, 40.74], [-5.0, 6.83, 40.72], [-1.35, 5.01, 38.61], [-3.17, 5.92, 38.59], [-3.17, 5.92, 36.48], [-2.26, 7.74, 36.48], [-4.99, 6.83, 34.35], [-3.17, 5.92, 34.35], [-3.17, 5.92, 32.22], [-4.08, 4.1, 32.22], [-5.0, 6.84, 30.09], [-3.18, 5.93, 30.1], [-3.14, 5.93, 27.95], [-5.01, 6.84, 27.96], [-5.04, 6.8, 25.88], [-3.22, 5.96, 25.79]], "relaxed_positions_A": [[-3.64, 3.64, 7.53], [-1.82, 5.46, 7.6], [-1.82, 5.46, 10.08], [-3.64, 3.64, 10.08], [-3.64, 3.64, 12.66], [-1.82, 5.46, 12.66], [-1.82, 5.46, 15.24], [-3.64, 3.64, 15.24], [-3.64, 3.64, 17.81], [-1.82, 5.46, 17.81], [-1.82, 5.45, 20.41], [-3.62, 3.65, 20.4], [-3.63, 3.58, 22.93], [-1.74, 5.35, 23.12], [-3.64, 7.28, 7.53], [-1.82, 9.1, 7.6], [-1.82, 9.1, 10.08], [-3.64, 7.28, 10.08], [-3.64, 7.28, 12.66], [-1.82, 9.1, 12.66], [-1.82, 9.1, 15.24], [-3.64, 7.28, 15.24], [-3.64, 7.28, 17.81], [-1.82, 9.1, 17.81], [-1.84, 9.1, 20.36], [-3.64, 7.28, 20.43], [-3.64, 7.29, 23.0], [-1.88, 9.07, 22.79], [3.64, 7.28, 7.53], [-5.46, 5.46, 7.6], [-5.46, 5.46, 10.08], [-0.0, 0.0, 10.08], [0.0, 0.0, 12.66], [-5.46, 5.46, 12.66], [-5.46, 5.46, 15.24], [0.0, 0.0, 15.24], [0.0, 0.0, 17.81], [-5.46, 5.46, 17.81], [-5.44, 5.46, 20.36], [3.62, 7.28, 20.4], [-0.01, 0.06, 22.93], [-5.4, 5.5, 22.79], [-0.0, 3.64, 7.53], [1.82, 5.46, 7.6], [1.82, 5.46, 10.08], [-0.0, 3.64, 10.08], [0.0, 3.64, 12.66], [1.82, 5.46, 12.66], [1.82, 5.46, 15.24], [0.0, 3.64, 15.24], [0.0, 3.64, 17.81], [1.82, 5.46, 17.81], [1.82, 5.47, 20.41], [0.02, 3.68, 20.38], [0.06, 3.6, 22.91], [1.75, 5.57, 23.12], [-0.0, 7.28, 7.53], [-1.82, 1.82, 7.6], [-1.82, 1.82, 10.08], [-0.0, 7.28, 10.08], [0.0, 7.28, 12.66], [-1.82, 1.82, 12.66], [-1.82, 1.82, 15.24], [0.0, 7.28, 15.24], [0.0, 7.28, 17.81], [-1.82, 1.82, 17.81], [-1.82, 1.82, 20.36], [-0.01, 7.25, 20.38], [-0.06, 7.32, 22.91], [-1.82, 1.82, 22.78], [-4.09, 4.1, 42.88], [-2.27, 3.19, 42.89], [-2.27, 3.19, 40.76], [-4.09, 4.1, 40.74], [-0.45, 2.28, 38.64], [-2.27, 3.19, 38.62], [-2.27, 3.19, 36.5], [-1.36, 5.01, 36.5], [-4.09, 4.1, 34.37], [-2.27, 3.19, 34.37], [-2.27, 3.19, 32.24], [0.46, 8.65, 32.24], [-4.08, 4.11, 30.12], [-2.27, 3.19, 30.1], [-2.25, 3.23, 27.96], [-4.08, 4.12, 28.01], [-4.11, 4.13, 25.99], [-2.31, 3.23, 25.74], [-2.27, 7.74, 42.88], [-0.45, 6.83, 42.89], [-0.45, 6.83, 40.76], [-2.27, 7.74, 40.74], [1.37, 5.92, 38.64], [-0.45, 6.83, 38.62], [-0.45, 6.83, 36.5], [0.46, 8.65, 36.5], [-2.27, 7.74, 34.37], [-0.45, 6.83, 34.37], [-0.45, 6.83, 32.24], [-1.36, 5.01, 32.24], [-2.26, 7.74, 30.11], [-0.44, 6.84, 30.11], [-0.42, 6.79, 27.91], [-2.25, 7.74, 27.95], [-2.22, 7.78, 25.88], [-0.41, 6.88, 25.57], [0.46, 8.65, 42.88], [2.28, 7.74, 42.89], [2.28, 7.74, 40.76], [0.46, 8.65, 40.74], [-3.18, 10.47, 38.64], [2.28, 7.74, 38.62], [2.29, 7.74, 36.5], [-0.45, 2.28, 36.5], [0.46, 8.65, 34.37], [2.29, 7.74, 34.37], [2.29, 7.74, 32.24], [1.37, 5.92, 32.24], [0.47, 8.64, 30.11], [2.29, 7.74, 30.1], [2.27, 7.7, 27.96], [0.48, 8.64, 27.94], [0.5, 8.67, 25.86], [2.32, 7.7, 25.74], [-0.45, 2.28, 42.88], [-5.91, 5.01, 42.89], [-5.91, 5.01, 40.76], [-0.45, 2.28, 40.74], [-4.09, 4.1, 38.64], [-5.91, 5.01, 38.62], [-5.91, 5.01, 36.5], [-5.0, 6.83, 36.5], [-0.45, 2.28, 34.37], [-5.91, 5.01, 34.37], [-5.91, 5.01, 32.24], [-3.18, 10.47, 32.24], [-0.45, 2.29, 30.11], [-5.91, 5.01, 30.11], [-5.93, 5.02, 28.01], [-0.46, 2.29, 27.94], [-0.48, 2.26, 25.87], [-5.94, 4.98, 25.91], [-1.36, 5.01, 42.88], [0.46, 4.1, 42.89], [0.46, 4.1, 40.76], [-1.36, 5.01, 40.74], [-5.0, 6.83, 38.64], [0.46, 4.1, 38.62], [0.46, 4.1, 36.5], [1.37, 5.92, 36.5], [-1.36, 5.01, 34.37], [0.46, 4.1, 34.37], [0.46, 4.1, 32.24], [-0.45, 2.28, 32.24], [-1.35, 5.02, 30.1], [0.46, 4.09, 30.11], [0.44, 4.14, 27.91], [-1.35, 5.02, 27.99], [-1.45, 5.09, 25.28], [0.43, 4.05, 25.57], [1.37, 5.92, 42.88], [-4.09, 8.65, 42.89], [-4.09, 8.65, 40.76], [1.37, 5.92, 40.74], [-2.27, 7.74, 38.64], [-4.09, 8.65, 38.62], [-4.09, 8.65, 36.5], [-3.18, 10.47, 36.5], [1.37, 5.92, 34.37], [-4.09, 8.65, 34.37], [-4.09, 8.65, 32.24], [-5.0, 6.83, 32.24], [1.37, 5.92, 30.1], [-4.08, 8.64, 30.11], [-4.12, 8.64, 27.96], [1.37, 5.91, 27.99], [1.46, 5.84, 25.28], [-4.05, 8.61, 25.76], [-3.18, 10.47, 42.88], [-1.36, 9.56, 42.89], [-1.36, 9.56, 40.76], [-3.18, 10.47, 40.74], [0.46, 8.65, 38.64], [-1.36, 9.56, 38.62], [-1.36, 9.56, 36.5], [-4.09, 4.1, 36.5], [-3.18, 10.47, 34.37], [-1.36, 9.56, 34.37], [-1.36, 9.56, 32.24], [-2.27, 7.74, 32.24], [-3.18, 10.47, 30.12], [-1.35, 9.56, 30.11], [-1.34, 9.55, 28.01], [-3.18, 10.46, 28.01], [-3.15, 10.44, 25.99], [-1.33, 9.59, 25.91], [-5.0, 6.83, 42.88], [-3.18, 5.92, 42.89], [-3.18, 5.92, 40.76], [-5.0, 6.83, 40.74], [-1.36, 5.01, 38.64], [-3.18, 5.92, 38.62], [-3.18, 5.92, 36.5], [-2.27, 7.74, 36.5], [-5.0, 6.83, 34.37], [-3.18, 5.92, 34.37], [-3.18, 5.92, 32.24], [-4.09, 4.1, 32.24], [-5.0, 6.84, 30.11], [-3.18, 5.93, 30.11], [-3.15, 5.93, 27.96], [-5.01, 6.84, 27.95], [-5.04, 6.79, 25.88], [-3.22, 5.96, 25.76]], "largest_force_eV_per_A": 0.017}, "run_times": ["structure search with the learned potential PET-MAD and D3 (214 atoms): 269 s on 16 vCPUs (AMD EPYC).", "r²SCAN+rVV10 potentials and edges of a bulk crystal in our DFT code, 2 runs (2 atoms): 6 s each on 16 vCPUs (Intel Xeon).", "HSE06 band edges of a bulk crystal in our DFT code, 2 runs (2 atoms): 4 to 6 s each on 16 vCPUs (AMD EPYC, Intel Xeon).", "r²SCAN+rVV10 relaxation of a slab in our DFT code, 3 runs (70 to 214 atoms): 30 to 446 s each on 16 vCPUs (AMD EPYC, Intel Xeon).", "r²SCAN+rVV10 single point of a slab in our DFT code, 3 runs (70 to 214 atoms): 36 to 500 s each on 16 vCPUs (AMD EPYC, Intel Xeon)."]}